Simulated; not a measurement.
{"material": "Fm-3m Cu(110) on Ama2 Sr₂SnS₄(010)", "family": "metals on semiconductors and insulators", "design": {"substrate": "Sr2SnS4", "film": "Cu", "fit": 1}, "method": "One abrupt interface between two stoichiometric slabs in vacuum, at 0 K, with the film strained to the substrate. Indices are on the axes of each space group's standard setting. Each crystal was relaxed beforehand in r²SCAN+rVV10 in VASP. The learned potential PET-MAD ranked its faces and endings, and with D3 chose the arrangement, and but for magnetic metals and some other magnets set the film's thinning and inner displacements and each slab's far face, which DFT holds as they are. r²SCAN+rVV10 in our DFT code (PAW, 480 eV, dipole correction) relaxed up to 6 Å on each side of the interface, and the same atoms of each slab alone, for up to three pairs of endings. The values are those of the pair with the highest work of separation less the cost of its two cuts, which is the potential's less what the bare slabs gain in DFT. Band edges are those of the unstrained bulk crystals in HSE06, plus any spin–orbit shift from r²SCAN in VASP, lined up by the atoms' potentials in each slab's middle, and followed to the interface along any field there.", "check_against_measurements": {"summary": "The barriers were compared with published measurements on 249 pairs, whatever face was measured and with a pair's two barriers related by its measured gap, and were 0.45 eV off for electrons and 0.53 for holes (root mean square), with the largest misses on wide gaps. Their differences between two substrates under one metal beat predicting none, though for electrons only narrowly without the gaps of over 5 eV, but those between two metals on one substrate didn't: they were 0.44 eV off against 0.38, though 70% of those measured at 0.2 eV or more had the right sign. The works were compared with those of 62 pairs, mostly from liquid drops on ceramics or glass and then raised by 28% (the median by which the solid metals' calculated surface energies exceed their liquids' measured surface tensions), and were 0.76 J/m² too high on average, most of all on nitrides, SiC and diamond, and their differences were worse than predicting none (1.04 against 0.54 J/m²). The dipole is unchecked. Where two metals' barriers were calculated to differ by 0.65 eV or more, the measured difference was typically a third of that, so a ranking of metals is the calculation's, and may not hold in real contacts. The 25 electron barriers that were calculated at 0.6 eV or less, with 1.5 eV or more for holes, were 0.5 eV too low on average. About a fifth of the library was added after this comparison: most of its magnets, ordered alloys and semimetals, every crystal of over 24 atoms, and those with Pr, Nd or a noble gas. Eleven electron barriers with those metals, seven of them Cr's, were then 0.77 eV off, or 0.43 without Cr on BN, which was 2.2 eV too low. Three more were stopped unfinished.", "properties": {"electron barrier": {"bar": "missed, with an error in a change of substrate of 0.63 eV, against a bar of 0.40 and 1.31 for predicting no change", "least_change_taken_as_resolved": "0.65 eV"}, "hole barrier": {"bar": "missed, with an error in a change of substrate of 0.80 eV, against a bar of 0.40 and 1.71 for predicting no change", "least_change_taken_as_resolved": "0.8 eV"}}, "failed": {"a barrier's change between two metals on one substrate": "an error of 0.44 eV, against a bar of 0.40 and 0.38 for predicting no change", "work of separation": "an error in a change of 1.04 J/m², against a bar of 0.45 and 0.54 for predicting no change"}}, "known_limit": "Against measurements of liquid metals on crystals with a gap, this method's works of separation did worse than predicting no change. They are those of ideal, clean faces, and can be many times the measured ones, above all on diamond, SiC and nitrides.", "warnings": ["Nothing tests how far the two crystals would react in time, or whether this interface could be grown. Other faces, endings or oxygen contents can give very different values."], "caution": "Some of these results are doubtful; see the notes after them.", "substrate": {"formula": "Sr2SnS4", "space_group": "Ama2", "lattice_lengths_A": [9.994, 10.327, 7.275], "face": "(010)", "cells_in_the_ending": 1, "outer_planes_before_relaxing": "Sr, S₂ at 0.7 Å, Sr at 2.0 Å, SnS₂ at 2.3 Å (the cut goes through a plane of Sr₂, and leaves it partly filled, with Sr)", "on_the_relaxed_bare_face": "each element's outermost atom lies at a depth of 0.0 Å for Sr, 0.0 Å for S and 1.7 Å for Sn", "hse06_gap_eV": 3.59, "r2scan_rvv10_gap_without_spin_orbit_coupling_eV": 3.03, "spin_orbit_coupling_included": true, "bare_ionisation_energy_eV": 5.41, "bare_electron_affinity_eV": 1.82}, "film": {"formula": "Cu", "space_group": "Fm-3m", "lattice_lengths_A": [3.569, 3.569, 3.569], "face": "(110)", "cells_in_the_ending": 1, "outer_planes_before_relaxing": "Cu, Cu at 1.3 Å, Cu at 2.5 Å", "note": "The lattice lengths are the unstrained crystal's, and the bare levels the strained film's.", "bare_work_function_eV": 4.55}, "fit": "8 cells of Cu(110) on 1 of Sr₂SnS₄(010), with [001] along [001], in 72.7 Å² and 136 atoms; the film is strained by +1.9% and −1.0% in the plane and −0.4% along its normal", "values": {"electron_barrier_eV": 0.96, "hole_barrier_eV": 2.62, "work_of_separation_J_per_m2": 0.91, "shortest_distance_across_A": 2.25, "interface_dipole_eV": 1.77}, "standard_errors": {}, "definitions": {"electron_barrier_eV": "The substrate's conduction edge less the Fermi level.", "hole_barrier_eV": "The Fermi level less the substrate's valence edge.", "work_of_separation_J_per_m2": "The energy to part the interface into two relaxed slabs, with the film still strained.", "shortest_distance_across_A": "The shortest distance between an atom of the substrate and one of the film.", "interface_dipole_eV": "How far joining raises the film's levels against the substrate's, from where a common vacuum level puts them."}, "search": ["the learned potential PET-MAD, with D3's dispersion, relaxed 32 placings, and has a work of separation of 1.06 J/m² for this one", "Sr₂SnS₄ ends, before relaxing and in one cell of its face, in Sr, S₂ at 0.7 Å, Sr at 2.0 Å, SnS₂ at 2.3 Å (the cut goes through a plane of Sr₂, and leaves it partly filled, with Sr)"], "other_endings": [], "bonding": "shortest distance across 2.25 Å (Cu–S, the film's atom first); contacts within 1.17 times their covalent radii and 0.7 Å of both atoms' shortest: Cu–S 6.9 per nm² at 2.25–2.45 Å, Cu–Sr 8.3 per nm² at 3.03–3.55 Å", "structure": {"cell_A": [[7.275, 0.0, 0.0], [0.0, 9.994, 0.0], [0.0, 0.0, 46.08]], "symbols": "Sr S S Sr Sn S S S S Sn Sr S S Sr Sr S S Sr Sn S S S S Sn Sr S S Sr Sr S S Sr Sn S S S S Sn Sr S S Sr Sr S S Sr Sn S S S S Sn Sr S S Sr Cu Cu Cu Cu Cu Cu Cu Cu Cu Cu Cu Cu Cu Cu Cu Cu Cu Cu Cu Cu Cu Cu Cu Cu Cu Cu Cu Cu Cu Cu Cu Cu Cu Cu Cu Cu Cu Cu Cu Cu Cu Cu Cu Cu Cu Cu Cu Cu Cu Cu Cu Cu Cu Cu Cu Cu Cu Cu Cu Cu Cu Cu Cu Cu Cu Cu Cu Cu Cu Cu Cu Cu Cu Cu Cu Cu Cu Cu Cu Cu", "substrate_atoms": 56, "positions_from_the_learned_potential_A": [[0.21, 0.11, 6.91], [5.87, 2.49, 7.03], [1.17, 7.4, 6.96], [3.7, 7.24, 8.44], [4.1, 2.5, 8.61], [2.45, 0.71, 8.63], [2.7, 4.45, 8.67], [5.86, 9.2, 9.07], [5.97, 5.47, 9.38], [0.11, 7.33, 9.13], [0.35, 2.99, 9.55], [5.09, 2.35, 10.82], [1.84, 7.45, 10.82], [3.58, 9.96, 11.48], [3.78, 4.91, 11.56], [1.9, 2.5, 12.13], [4.98, 7.5, 12.22], [0.28, 7.5, 13.46], [0.2, 2.5, 13.8], [6.07, 0.55, 13.83], [6.07, 4.45, 13.83], [2.44, 9.45, 14.32], [2.44, 5.55, 14.32], [3.83, 7.5, 14.35], [3.92, 2.5, 14.69], [1.34, 2.5, 15.94], [5.54, 7.5, 16.02], [7.27, 0.0, 16.66], [7.27, 5.0, 16.66], [5.54, 2.5, 17.29], [1.34, 7.5, 17.38], [3.92, 7.5, 18.62], [3.83, 2.5, 18.96], [2.44, 0.55, 18.99], [2.44, 4.45, 18.99], [6.07, 9.45, 19.49], [6.07, 5.55, 19.49], [0.2, 7.5, 19.52], [0.28, 2.5, 19.86], [4.98, 2.5, 21.1], [1.9, 7.5, 21.19], [3.82, 9.94, 21.65], [3.55, 4.9, 21.84], [1.84, 2.2, 22.58], [4.91, 7.39, 22.67], [0.3, 8.02, 23.7], [7.23, 2.21, 24.08], [5.78, 0.34, 24.08], [5.69, 4.06, 24.1], [2.37, 9.2, 25.6], [2.31, 5.57, 24.52], [3.82, 7.41, 24.84], [3.74, 2.11, 25.4], [1.01, 2.35, 26.35], [5.78, 7.47, 26.28], [0.07, 5.05, 26.19], [3.68, 7.46, 39.17], [1.86, 6.21, 38.05], [3.68, 7.46, 36.75], [1.87, 6.21, 35.53], [3.68, 7.46, 34.29], [1.86, 6.21, 33.07], [3.69, 7.47, 31.83], [1.86, 6.21, 30.65], [3.68, 7.5, 29.36], [1.96, 6.2, 28.26], [0.05, 7.46, 39.17], [5.5, 6.21, 38.05], [0.05, 7.46, 36.75], [5.5, 6.21, 35.53], [0.05, 7.46, 34.29], [5.51, 6.22, 33.05], [0.04, 7.47, 31.8], [5.51, 6.21, 30.58], [0.08, 7.45, 29.26], [5.38, 6.21, 28.16], [3.68, 9.95, 39.17], [1.86, 8.71, 38.05], [3.68, 9.96, 36.75], [1.87, 8.71, 35.53], [3.68, 9.96, 34.29], [1.87, 8.71, 33.01], [3.68, 9.95, 31.8], [1.86, 8.71, 30.48], [3.68, 9.96, 29.27], [1.94, 8.67, 27.91], [0.05, 9.95, 39.17], [5.5, 8.71, 38.05], [0.05, 9.96, 36.75], [5.5, 8.71, 35.53], [0.05, 9.96, 34.29], [5.5, 8.71, 33.03], [0.05, 9.95, 31.81], [5.51, 8.71, 30.54], [0.05, 9.93, 29.29], [5.49, 8.76, 28.1], [3.68, 2.46, 39.17], [1.86, 1.21, 38.05], [3.68, 2.46, 36.75], [1.87, 1.21, 35.53], [3.68, 2.46, 34.29], [1.87, 1.21, 33.04], [3.68, 2.46, 31.81], [1.86, 1.2, 30.56], [3.67, 2.41, 29.31], [1.83, 1.15, 28.12], [0.05, 2.46, 39.17], [5.5, 1.21, 38.05], [0.05, 2.46, 36.75], [5.5, 1.21, 35.53], [0.05, 2.46, 34.29], [5.5, 1.21, 33.05], [0.06, 2.45, 31.83], [5.51, 1.2, 30.6], [0.03, 2.47, 29.35], [5.51, 1.23, 28.18], [3.68, 4.96, 39.17], [1.86, 3.71, 38.05], [3.68, 4.96, 36.75], [1.87, 3.71, 35.53], [3.68, 4.96, 34.29], [1.87, 3.71, 33.06], [3.69, 4.96, 31.84], [1.86, 3.71, 30.59], [3.68, 4.94, 29.38], [1.93, 3.69, 28.17], [0.05, 4.96, 39.17], [5.5, 3.71, 38.05], [0.05, 4.96, 36.75], [5.5, 3.71, 35.53], [0.05, 4.96, 34.29], [5.5, 3.71, 33.08], [0.05, 4.96, 31.84], [5.51, 3.7, 30.64], [0.04, 4.97, 29.32], [5.42, 3.69, 28.24]], "relaxed_positions_A": [[0.21, 0.11, 6.91], [5.87, 2.49, 7.03], [1.17, 7.4, 6.96], [3.7, 7.24, 8.44], [4.1, 2.5, 8.61], [2.45, 0.71, 8.63], [2.7, 4.45, 8.67], [5.86, 9.2, 9.07], [5.97, 5.47, 9.38], [0.11, 7.33, 9.13], [0.35, 2.99, 9.55], [5.09, 2.35, 10.82], [1.84, 7.45, 10.82], [3.58, 9.96, 11.48], [3.78, 4.91, 11.56], [1.9, 2.5, 12.13], [4.98, 7.5, 12.22], [0.28, 7.5, 13.46], [0.2, 2.5, 13.8], [6.07, 0.55, 13.83], [6.07, 4.45, 13.83], [2.44, 9.45, 14.32], [2.44, 5.55, 14.32], [3.83, 7.5, 14.35], [3.92, 2.5, 14.69], [1.34, 2.5, 15.94], [5.54, 7.5, 16.02], [7.27, 0.0, 16.66], [7.27, 5.0, 16.66], [5.54, 2.5, 17.29], [1.34, 7.5, 17.38], [3.92, 7.5, 18.62], [3.83, 2.5, 18.96], [2.44, 0.55, 18.99], [2.44, 4.45, 18.99], [6.07, 9.45, 19.49], [6.07, 5.55, 19.49], [0.2, 7.5, 19.52], [0.28, 2.5, 19.86], [4.98, 2.5, 21.1], [1.9, 7.5, 21.19], [3.78, 9.96, 21.72], [3.55, 4.9, 21.89], [1.82, 2.24, 22.52], [4.91, 7.4, 22.65], [0.29, 7.99, 23.75], [7.26, 2.23, 24.08], [5.8, 0.36, 24.05], [5.71, 4.08, 24.07], [2.38, 9.24, 25.56], [2.28, 5.61, 24.5], [3.82, 7.43, 24.84], [3.82, 2.13, 25.48], [1.07, 2.35, 26.34], [5.76, 7.45, 26.29], [0.06, 5.03, 26.21], [3.68, 7.45, 39.24], [1.87, 6.2, 38.12], [3.69, 7.46, 36.83], [1.87, 6.21, 35.6], [3.69, 7.45, 34.37], [1.86, 6.21, 33.13], [3.68, 7.46, 31.86], [1.86, 6.2, 30.66], [3.66, 7.49, 29.38], [1.95, 6.19, 28.27], [0.05, 7.45, 39.24], [5.5, 6.2, 38.12], [0.05, 7.46, 36.83], [5.5, 6.21, 35.6], [0.05, 7.45, 34.37], [5.51, 6.21, 33.12], [0.05, 7.46, 31.82], [5.5, 6.21, 30.61], [0.08, 7.44, 29.27], [5.37, 6.2, 28.18], [3.68, 9.95, 39.24], [1.87, 8.7, 38.12], [3.69, 9.95, 36.83], [1.87, 8.7, 35.6], [3.69, 9.95, 34.37], [1.86, 8.71, 33.07], [3.68, 9.95, 31.82], [1.85, 8.71, 30.49], [3.67, 9.96, 29.27], [1.93, 8.66, 27.9], [0.05, 9.95, 39.24], [5.5, 8.7, 38.12], [0.05, 9.95, 36.83], [5.5, 8.7, 35.6], [0.05, 9.95, 34.37], [5.5, 8.7, 33.09], [0.05, 9.95, 31.85], [5.51, 8.7, 30.56], [0.04, 9.93, 29.31], [5.5, 8.75, 28.11], [3.68, 2.45, 39.24], [1.87, 1.21, 38.12], [3.69, 2.46, 36.83], [1.87, 1.21, 35.6], [3.69, 2.46, 34.37], [1.87, 1.21, 33.1], [3.69, 2.45, 31.84], [1.86, 1.2, 30.58], [3.67, 2.41, 29.32], [1.81, 1.15, 28.14], [0.05, 2.45, 39.24], [5.5, 1.21, 38.12], [0.05, 2.46, 36.83], [5.5, 1.21, 35.6], [0.05, 2.46, 34.37], [5.5, 1.2, 33.11], [0.05, 2.45, 31.87], [5.51, 1.19, 30.62], [0.03, 2.48, 29.38], [5.51, 1.24, 28.19], [3.68, 4.95, 39.24], [1.87, 3.7, 38.12], [3.69, 4.96, 36.83], [1.87, 3.71, 35.6], [3.69, 4.96, 34.37], [1.87, 3.7, 33.12], [3.69, 4.96, 31.88], [1.86, 3.7, 30.62], [3.67, 4.94, 29.4], [1.93, 3.69, 28.19], [0.05, 4.95, 39.24], [5.5, 3.7, 38.12], [0.05, 4.96, 36.83], [5.5, 3.71, 35.6], [0.05, 4.96, 34.37], [5.5, 3.71, 33.13], [0.05, 4.95, 31.87], [5.5, 3.7, 30.66], [0.03, 4.96, 29.35], [5.4, 3.69, 28.24]], "largest_force_eV_per_A": 0.026}, "notes_on_the_results": {"warnings": ["Sr₂SnS₄'s bare levels, and so the dipole, are those of its partly filled plane, and may be far from a real surface's. So may the line-up, where the crystals hardly bond."]}, "run_times": ["structure search with the learned potential PET-MAD and D3 (136 atoms): 313 s on 16 vCPUs (AMD EPYC).", "r²SCAN+rVV10 potentials and edges of a bulk crystal in our DFT code (14 atoms): 10 s on 16 vCPUs (AMD EPYC).", "HSE06 band edges of a bulk crystal in our DFT code (14 atoms): 14 s on 16 vCPUs (AMD EPYC).", "r²SCAN+rVV10 relaxation of a slab in our DFT code, 3 runs (56 to 136 atoms): 23 to 329 s each on 16 vCPUs (AMD EPYC).", "r²SCAN+rVV10 single point of a slab in our DFT code (136 atoms): 466 s on 60 vCPUs (Intel Xeon).", "r²SCAN+rVV10 single point of a slab in our DFT code, 2 runs (56 to 80 atoms): 82 to 225 s each on 16 vCPUs (AMD EPYC, Intel Xeon)."]}